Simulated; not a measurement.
{"formula": "AuAl5S8", "space_group": "F-43m", "property": "lattice thermal conductivity", "of": {"temperature_K": 300}, "method": {"name": "the phonons' Boltzmann equation with three-phonon, four-phonon and isotope scattering, and wave-like tunnelling between branches, on forces from r²SCAN", "program": "The DFT code, phono3py 4.13 and FourPhonon 1.3, with our own scripts for the force constants", "known_error": "In our test of r²SCAN near 300 K on 44 crystals that are bonded in three dimensions, it lay typically 13% above single crystals' measured values and 50% above polycrystals', and one in ten was off by a factor of 2."}, "notes": ["The crystal is taken as perfectly ordered, and any mixing of its elements on one kind of site, as in a solid solution, would usually lower the conductivity, and greatly if their masses differ widely.", "The conductivity is a mean over directions, for the perfect lattice as it is at 0 K, whether or not that survives to this temperature.", "The force constants were fitted to the forces in 56 randomly displaced supercells, with Born charges found by perturbation theory with r²SCAN.", "The strongest bonds set the cubic forces' share, which says little of a loosely held atom.", "The carriers' medians are weighted by the heat that each mode carries, and that of the free path needn't be the product of the other two. These medians follow whichever modes still carry the heat, so more scattering can raise them.", "Branches are counted from the lowest at each wavevector.", "The phonons' mesh has 729 wavevectors, and a listed mode's share of the heat is that of all its equivalent wavevectors together. The modes nearest Γ also stand for the longer waves that the mesh misses, so their shares, and those of the lowest frequencies, depend on the mesh.", "Tunnelling between branches is in the conductivity, and is left out of the shares of the heat and of the medians.", "An element's sites are numbered in the order in which the structure lists them.", "Wavevectors q are in the reciprocal axes of the conventional cell.", "The values leave out spin–orbit coupling.", "The remaining notes are on the crystal's structure and ground state.", "The gap in r²SCAN is typically 20 to 30% too narrow, by our tests."], "values": {"conductivity_W_per_m_K": 2.1, "isotopically_pure_conductivity_W_per_m_K": 2.1, "conductivity_in_100_nm_grains_W_per_m_K": 1.9, "frequency_below_which_heat_is_carried_in_100_nm_grains_cm-1": {"50%": 136, "90%": 241}, "percent_of_heat_by_the_lowest_three_branches_in_100_nm_grains": 18, "lattice_thermal_diffusivity_mm2_per_s": 1.1, "isochoric_heat_capacity_MJ_per_m3_K": 1.94, "heat_carriers": {"median_free_path_nm": 6.8, "median_speed_km_per_s": 2.6, "median_lifetime_ps": 2.1, "percent_of_heat_capacity_that_carries_half_the_heat": 2.4}, "frequency_below_which_heat_is_carried_cm-1": {"50%": 125, "90%": 232}, "percent_of_heat_by_frequency_cm-1": {"0 to 50": 25, "50 to 100": 7, "100 to 150": 30, "150 to 200": 19, "200 to 250": 11, "250 to 300": 3, "over 300": 4}, "percent_of_heat_by_branch": {"1": 10, "2": 7, "3": 9, "4": 6, "5": 14, "6": 5, "7 to 42": 49}, "modes_that_carry_the_most_heat": [{"branch": 3, "at": "q = (1/9, 1/9, 1/9)", "equivalent_wavevectors": 8, "frequency_cm-1": 38, "speed_km_per_s": 4.3, "lifetime_ps": 15, "percent_of_heat": 5.2}, {"branch": 1, "at": "q = (2/9, 0, 0)", "equivalent_wavevectors": 6, "frequency_cm-1": 25, "speed_km_per_s": 2.8, "lifetime_ps": 33, "percent_of_heat": 3.2}, {"branch": 2, "at": "q = (2/9, 0, 0)", "equivalent_wavevectors": 6, "frequency_cm-1": 25, "speed_km_per_s": 2.8, "lifetime_ps": 33, "percent_of_heat": 3.2}, {"branch": 5, "at": "q = (5/9, 1/3, 1/9)", "equivalent_wavevectors": 48, "frequency_cm-1": 107, "speed_km_per_s": 3.5, "lifetime_ps": 3.9, "percent_of_heat": 3.1}, {"branch": 3, "at": "q = (2/9, 0, 0)", "equivalent_wavevectors": 6, "frequency_cm-1": 39, "speed_km_per_s": 4.0, "lifetime_ps": 14, "percent_of_heat": 2.8}, {"branch": 9, "at": "q = (4/9, 2/9, 2/9)", "equivalent_wavevectors": 24, "frequency_cm-1": 141, "speed_km_per_s": 5.6, "lifetime_ps": 2.4, "percent_of_heat": 2.5}, {"branch": 1, "at": "q = (1/9, 1/9, 1/9)", "equivalent_wavevectors": 8, "frequency_cm-1": 18, "speed_km_per_s": 2.5, "lifetime_ps": 18, "percent_of_heat": 2.0}, {"branch": 2, "at": "q = (1/9, 1/9, 1/9)", "equivalent_wavevectors": 8, "frequency_cm-1": 18, "speed_km_per_s": 2.5, "lifetime_ps": 18, "percent_of_heat": 2.0}], "heat_capacity_weighted_anharmonic_linewidth_percent_of_frequency": 2.7, "cubic_forces_at_classical_thermal_displacements_percent_of_harmonic": 16, "four_phonon_percent_of_heat_carrying_phonons_scattering": 11, "tunnelling_percent_of_conductivity": 17}, "structure": {"cell": {"a": 10.101}, "sites": [["Au", "4a", 0, 0, 0], ["Al", "4c", 0.25, 0.25, 0.25], ["Al", "16e", 0.6311, 0.6311, 0.6311], ["S", "16e", 0.3832, 0.3832, 0.3832], ["S", "16e", 0.8633, 0.8633, 0.8633]], "relaxed_in": "r²SCAN", "starting_structure": "a guess, made by putting other elements into another crystal's structure, and relaxing or resizing it with learned potentials"}, "ground_state": {"method": "r²SCAN", "program": "dft", "energy_above_hull_meV_per_atom": 51, "magnetic_order": "none"}, "notes_on_the_results": {"notes": ["The conductivity would be 14% higher without four-phonon scattering, and unchanged in the relaxation-time approximation.", "Our own correction for the longest sound waves, which phono3py's mesh samples poorly, gives 7% of the conductivity.", "The grains' walls are taken to scatter every phonon. The conductivity in grains includes 0.37 W/(m K) of tunnelling, which was calculated again with the walls' scattering added to the modes' widths.", "Tunnelling isn't calculated again for the mean values without four-phonon scattering and with one isotope of each element, but is held at 0.37 W/(m K).", "By the fitted force constants, the lowest optical mode at Γ is 67 cm⁻¹, with 62% of its kinetic energy on Au, 26% on S (16% on S1 and 10% on S2) and 12% on Al (10% on Al2); and the lowest mode of the waves that double the cell, at L, is 39 cm⁻¹, moving the atoms mostly across the wavevector, with 82% of its kinetic energy on Au and 11% on S. Under 40 cm⁻¹ the fit can be off by tens of cm⁻¹, and can hide a weak instability. A mode can be low because its atoms are heavy, so these shares needn't show which atom is held most loosely.", "A separate calculation of its harmonic spectrum, by frozen waves, found no imaginary mode at its own wavevectors."]}, "run_times": {"this_property": ["Drawing of randomly displaced supercells: 1 s on 4 vCPUs (AMD EPYC).", "r²SCAN single point, 60 runs: from 7 s (42 atoms, 9 k-points) to 19 s (42 atoms, 32 k-points) on 16 vCPUs (AMD EPYC), summing to 12 min.", "r²SCAN DFPT permittivity and Born charges with their ground state (14 atoms, 4×4×4 k-mesh, further k-points of its own for the field's response): 12 s on 16 vCPUs (AMD EPYC).", "phono3py and FourPhonon, phonon Boltzmann transport with three-phonon scattering and randomly sampled four-phonon processes, after a fit of force constants to given forces (14 atoms, 729 three-phonon q-points): 1.9 min on 16 vCPUs (AMD EPYC).", "Together these used 3.6 vCPU-hours."]}}